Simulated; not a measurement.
{"film": "amorphous In–Ga–Zn oxide (In:Ga:Zn = 1:3:6)", "defect": "one added F", "series": "Added F atoms in amorphous In–Ga–Zn oxide (In:Ga:Zn = 1:3:6), from site to site", "method": "Plane-wave PAW DFT in our DFT code, at the one k-point (¼, ¼, ¼) and at the film's own fixed lattice. r²SCAN found the structures, with the middle of a smooth cutoff at 330 eV in the searches and then at 540 eV. HSE06, DD-PBE0 and HISS are single points at those structures, at 510 eV. DD-PBE0 has 1/ε∞ = 0.288 of exact exchange, by the film's calculated ε∞, and HISS is a double range-separated hybrid. An even number of electrons was relaxed without spin, and then tested for a lower magnetic state in r²SCAN, but not in the hybrids. \"HSE06, relaxed\" is no single point, but has each structure converged again in HSE06. At each charge DFT relaxed starting structures about the site. Where a first round of those gave a form of the wanted sort, with an even number of electrons, a learned potential proposed more. The lowest form of that sort was taken, which needn't be the lowest in the cell. Where hops were searched, it then settled, step by step, into any lower minimum that it reaches with its charge kept, either over less than 0.2 eV or, if that minimum is no hop away, by a way no higher than its lowest hop. The film wasn't annealed about it. Only the ion F⁻ was searched, between the film's atoms or in the place of an O that it pushes out. The first starts lay within about 3.5 Å of the chosen O, and were followed wherever they relaxed to. A hop moves the defect by over 1.5 Å, or changes which anions are bonded to each other. It keeps its charge all the way, and in r²SCAN has a barrier back of at least 0.15 eV. Ways on which the charge leaves for a band weren't aimed at, and don't count. A move of under 2.5 Å counts only if the ion both loses a metal and gains one. Changing places with an O was hardly searched. A hop may only cross the void that it's in, and leaving that can take several times as much, so the lowest doesn't show how mobile it is. A hop's barrier is r²SCAN's highest saddle over the start, with no zero-point energy or correction for images. Where it has several, those within 0.1 eV of that one were tested too, and some lower ones, as where its prefactor is large. Its rate adds the waiting time over any of them that lengthens the wait by a quarter or more in some method. An untested one may still be the slowest. A rate is along that one way, and counts no time in any minimum but the start. A hop's end may fall further. A single hop may be undone, so these aren't the activation energies of diffusion. Climbing-image nudged elastic bands (NEBs) ran towards the likeliest neighbouring minima. A saddle was sought at each hump, and any that converged was relaxed down both sides, until saddles, or NEBs with no hump, joined the two ends, or a few rounds had run. The lowest hops found are given, with each sort of end in turn. Rates are from harmonic transition-state theory with quantum modes and no thermal expansion, times Skodje and Truhlar's tunnelling factor for a parabolic barrier. A prefactor is one saddle's rate divided by exp(−barrier/kT), so it includes the zero-point energy, which the barrier leaves out. Every method's rate has r²SCAN's prefactor, in which any other mode within 15 cm⁻¹ of zero counts as 15. The modes are the whole cell's, at the lower cutoff. Structures and charges are r²SCAN's. A way that was still unjoined after a few rounds of NEBs was dropped, unless those put it under every joined hop, in which case more were run. In, Ga and Zn count as bonded to O, F or N within 2.65, 2.35 and 2.5 Å, and to Cl within 0.35 more. Two anions are bonded within 2.1 Å, or 2.3 with Cl. A metal's count of O leaves out an added O₂. Its bond to O is broken or made if it passes that length by 0.15 Å on both sides.", "film's_making": "The film is modelled by 8 cubic, periodic and stoichiometric cells of 154 atoms, with no surface and no hydrogen of their own. A learned potential cooled each from a melt, at 10 K/ps from 1,900 to 700 K, at no pressure. r²SCAN relaxed the cells to zero pressure, though a cube keeps a shear stress of about 1 GPa, and aged them: it put a vacancy (neutral, and +2) or a proton at each O, or a hydride beside each metal atom, relaxed, undid that and relaxed again, and kept any form that was over 0.04 eV lower with no O–O or metal–metal bond. A wider search can still find lower ones. A sputtered or ALD film isn't made so, and its structure may differ.", "known_errors": "At 14 sites of seven such defects in two compositions, r²SCAN's search was repeated with about twice the starts and paths. Two, of F and Cl in an O's place, found lower starts and hadn't ended. Of the others' 14 lowest barriers, eight stayed within 0.05 eV, and six fell, by 3 to 23%, so a lower hop is often missed. Converged again in cells four times as large, in r²SCAN at the lower cutoff, 13 barriers moved by 0.06 eV (root mean square; 4% of their mean), and one of them by about 20%. Another, which moves 26 atoms, didn't converge there. At the same structures, 94 r²SCAN barriers, none of them O₂'s, differed in VASP by 0.05 eV (root mean square; 4% of their mean), and the oxide ion's by 9%. Against the RPA at the same structures, 131 barriers of F, Cl, N₂ and the oxide ion differed by 8% in r²SCAN, 4% in HSE06, 5% in DD-PBE0 and 14% in HISS (root mean squares, over their mean of 1.3 eV). These defects' prefactors weren't tested, and nor was the harmonic approximation.", "lab_check": "We know of no measured barrier or rate that is surely this defect's, so these values are unchecked.", "cell": {"atoms": "In7 Ga21 Zn42 O84", "side_Å": 12.59, "film's_density_g/cm³": 5.44}, "site": "cell 7, site 91, an O that was chosen at random, apart from its cell's others", "charges": [{"charge": "−1", "start": {"it_is": "a fluoride ion", "its_anions": [{"atom": "F", "its_metals_(and_how_many_O_each_has)": "Zn at 1.98 Å (3 O), Zn at 1.98 Å (4 O)", "Bader_charge_e": -0.79}]}, "search": "21 relaxations at neighbouring places, 22 NEBs and 29 saddles, some of which may be the same", "hops": [{"hop": "F moves to another place", "its_move_Å": 2.35, "its_metals": {"kept": "none", "lost": "Zn2", "gained": "GaZn"}, "saddles_on_the_way": 1, "film's_change": {"furthest_move": "F by 2.35 Å", "move_over_0.5_Å": "1 F, 4 O and 3 Zn", "bonds_broken": "4 Zn–O", "bonds_made": "1 In–O and 3 Zn–O"}, "saddle": {"its_unstable_mode_moves_most": "F", "its_anions": [{"atom": "F", "its_metals_(and_how_many_O_each_has)": "Zn at 1.98 Å (3 O), Zn at 2.26 Å (4 O)", "Bader_charge_e": -0.8}], "atoms_within_3.5_Å_of_the_moving_F_xyz": "F 0.00 0.00 0.00; Zn 0.21 -1.37 -1.42; Zn 1.68 0.76 -1.31; Zn -0.85 2.38 -0.05; Ga -2.35 -0.23 -1.20; O 1.12 2.45 -0.30; O -1.51 -1.98 -1.18; O 0.39 0.36 -2.71; O -1.77 1.47 -1.66; O -1.53 1.72 1.66; O 2.02 -1.43 -1.64; O -3.43 -0.19 0.30", "imaginary_wavenumber_cm⁻¹": 101}, "end": {"it_is": "a fluoride ion", "its_anions": [{"atom": "F", "its_metals_(and_how_many_O_each_has)": "Ga at 1.99 Å (4 O), Zn at 2.04 Å (3 O)", "Bader_charge_e": -0.79}]}, "end_over_the_start_eV": {"r²SCAN": 0.41, "HSE06": 0.46, "DD-PBE0": 0.45, "HISS": 0.41, "HSE06, relaxed": 0.46}, "barrier_eV": {"r²SCAN": 0.61, "HSE06": 0.64, "DD-PBE0": 0.63, "HISS": 0.57, "HSE06, relaxed": 0.64}, "barrier's_range_across_methods": {"eV": 0.07, "percent_of_their_mean": 11}, "zero-point_change_eV": 0.02, "rates": {"100 °C": {"prefactor_THz": 10.0, "log10_of_the_rate_per_second": {"r²SCAN": 4.7, "HSE06": 4.3, "DD-PBE0": 4.5, "HISS": 5.3, "HSE06, relaxed": 4.3}, "range_in_decades": 1.0}, "250 °C": {"prefactor_THz": 13.0, "log10_of_the_rate_per_second": {"r²SCAN": 7.2, "HSE06": 6.9, "DD-PBE0": 7.1, "HISS": 7.6, "HSE06, relaxed": 6.9}, "range_in_decades": 0.7}, "400 °C": {"prefactor_THz": 14.0, "log10_of_the_rate_per_second": {"r²SCAN": 8.5, "HSE06": 8.3, "DD-PBE0": 8.4, "HISS": 8.9, "HSE06, relaxed": 8.3}, "range_in_decades": 0.5}}}, {"hop": "F moves to another place", "its_move_Å": 3.42, "its_metals": {"kept": "Zn", "lost": "Zn", "gained": "Zn2"}, "saddles_on_the_way": 1, "film's_change": {"furthest_move": "F by 3.42 Å", "move_over_0.5_Å": "1 F, 1 O and 1 Zn", "bonds_made": "1 Zn–O"}, "saddle": {"its_unstable_mode_moves_most": "F", "its_anions": [{"atom": "F", "its_metals_(and_how_many_O_each_has)": "Zn at 1.99 Å (3 O), Zn at 2.16 Å (4 O)", "Bader_charge_e": -0.8}], "atoms_within_3.5_Å_of_the_moving_F_xyz": "F 0.00 0.00 0.00; Zn 1.90 -0.44 -0.40; Zn -0.34 0.10 -2.13; O -2.12 -0.10 -1.53; Zn -0.13 -2.50 0.87; O 1.73 -1.79 0.94; O 1.58 0.26 -2.16; O 1.10 0.79 2.82; O -0.81 -1.91 2.54; Ga 1.88 -0.87 2.55; Zn 1.29 2.35 -1.98; Zn -2.80 -1.78 -0.83; Zn -1.72 -0.35 3.01", "imaginary_wavenumber_cm⁻¹": 99}, "end": {"it_is": "a fluoride ion", "its_anions": [{"atom": "F", "its_metals_(and_how_many_O_each_has)": "Zn at 1.95 Å (4 O), Zn at 2.09 Å (4 O), Zn at 2.29 Å (4 O)", "Bader_charge_e": -0.8}]}, "end_over_the_start_eV": {"r²SCAN": 0.51, "HSE06": 0.53, "DD-PBE0": 0.52, "HISS": 0.51, "HSE06, relaxed": 0.54}, "barrier_eV": {"r²SCAN": 0.78, "HSE06": 0.81, "DD-PBE0": 0.83, "HISS": 0.9, "HSE06, relaxed": 0.81}, "barrier's_range_across_methods": {"eV": 0.12, "percent_of_their_mean": 14}, "zero-point_change_eV": -0.03, "rates": {"100 °C": {"prefactor_THz": 14.0, "log10_of_the_rate_per_second": {"r²SCAN": 2.5, "HSE06": 2.3, "DD-PBE0": 2.0, "HISS": 1.0, "HSE06, relaxed": 2.2}, "range_in_decades": 1.6}, "250 °C": {"prefactor_THz": 13.0, "log10_of_the_rate_per_second": {"r²SCAN": 5.5, "HSE06": 5.3, "DD-PBE0": 5.2, "HISS": 4.4, "HSE06, relaxed": 5.3}, "range_in_decades": 1.1}, "400 °C": {"prefactor_THz": 12.0, "log10_of_the_rate_per_second": {"r²SCAN": 7.2, "HSE06": 7.1, "DD-PBE0": 6.9, "HISS": 6.3, "HSE06, relaxed": 7.0}, "range_in_decades": 0.9}}}], "barriers_of_the_other_hops_that_were_found,_in_r²SCAN_at_the_lower_cutoff_eV": [0.86, 1.04, 1.21, 1.66, 1.98]}], "note_on_the_runs": "A run of rough relaxations has up to four, with the time of all and the steps of the longest.", "run_times": ["rough r²SCAN relaxations of a search, in our DFT code, 6 runs (155 atoms): 121 to 798 s each on 4 vCPUs (AMD EPYC, Intel Xeon).", "rough r²SCAN bands, with their saddles and descents, in our DFT code, 22 runs (155 atoms): 247 to 8,407 s each on 4 vCPUs (AMD EPYC, Intel Xeon).", "r²SCAN saddle search and single point, in our DFT code, 2 runs (155 atoms): 181 to 262 s each on 8 vCPUs (AMD EPYC, Intel Xeon).", "single points in HSE06, DD-PBE0, HISS, with the search for lower states, in our DFT code, 4 runs (155 atoms): 45 to 60 s each on one H100.", "HSE06 saddle search and single point, in our DFT code, 2 runs (155 atoms): 25 to 29 s each on one H100.", "r²SCAN relaxation and single point, in our DFT code, 2 runs (155 atoms): 151 to 231 s each on 8 vCPUs (AMD EPYC, Intel Xeon).", "HSE06 relaxation and single point, in our DFT code, 2 runs (155 atoms): 20 to 29 s each on one H100.", "the whole cell's rough r²SCAN force constants, by finite differences, in our DFT code, 3 runs (155 atoms): 174 to 189 s each on one H100."]}